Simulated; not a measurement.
{"formula": "FrSnSe2S", "space_group": "P-1", "property": "Bader charges", "method": {"name": "r²SCAN+rVV10, with Bader's analysis of the density", "program": "our DFT code", "known_error": "In our tests on over 100 crystals, our DFT code's and VASP's mean charges of an element differed by 0.01 e in the median, and by about 0.3 e at most, in perchlorates, where our DFT code's match a calculation with all the electrons."}, "notes": ["Sites are numbered by element in the order of the structure's list, and are given only where an element's atoms differ by 0.05 e or more.", "A Bader charge is not an oxidation state: in a salt it's usually smaller, and in an alloy it also counts how the atoms share the space.", "Our own script averages the atoms' charges, and gives any maximum of the density on a bond between two like atoms of a non-metal or metalloid to those atoms.", "The values leave out spin–orbit coupling.", "The remaining notes are on the crystal's structure and ground state.", "Nearly all the compounds of Fr from which the hull is built are copies of like elements' compounds, so a missing competing phase is likelier than usual.", "The gap in r²SCAN+rVV10 is typically 20 to 30% too narrow, by our tests."], "structure": {"cell": {"a": 7.004, "b": 6.977, "c": 7.999, "alpha": 92.49, "beta": 115.42, "gamma": 108.38}, "sites": [["Fr", "2i", 0.2446, 0.1701, 0.3881], ["Sn", "2i", 0.2196, 0.5134, 0.9305], ["Se", "2i", 0.1828, 0.6227, 0.6132], ["Se", "2i", 0.3437, 0.2057, 0.9518], ["S", "2i", 0.2106, 0.6775, 0.2002]], "relaxed_in": "r²SCAN+rVV10", "starting_structure": "a guess, made by putting other elements into another crystal's structure, with its cell estimated from like compounds, by learned potentials and a fit to DFT's volumes"}, "values": {"mean_charges_e": {"Fr": 0.82, "Sn": 1.45, "Se": -0.65, "S": -0.98}, "charges_of_unlike_sites_e": {"Se1": -0.47, "Se2": -0.83}, "mean_basin_volumes_Å3": {"Fr": 42.5, "Sn": 18.1, "Se": 35.6, "S": 32.1}}, "ground_state": {"method": "r²SCAN+rVV10", "program": "our DFT code", "energy_above_hull_meV_per_atom": 0, "magnetic_order": "none"}, "run_times": {"this_property": ["Our DFT code, r²SCAN+rVV10 single point with Bader charges (10 atoms, 144 k-points): 25 s on 16 vCPUs (Intel Xeon)."]}}